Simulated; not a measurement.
{"what": "One H atom of 25 eV hits Si₀.₅Ge₀.₅(100)-(2×1), with one Cl on each dimer atom, along the normal, as an ion from a plasma would", "aimed_at": "a point 0.1 Å from the highest Si atom", "series": "Other records change one of the energy, the projectile, the angle, the aim and the surface.", "method": "Born–Oppenheimer dynamics on r²SCAN forces from plane-wave PAW DFT in VASP, at a cutoff of 400 eV, with the PAW files Si_GW, Ge_d, H_GW and Cl_h, the Γ point, Gaussian smearing of 0.08 eV and no dipole correction. Our script moved the atoms by velocity Verlet, with a varying time step. The slab was relaxed in r²SCAN, to forces of 0.04 eV/Å, and starts at rest, with no thermal or zero-point motion. The H arrives as a neutral atom with 25 eV far from the surface, and stands for an ion that has been neutralised on its way in. It starts spin-polarised, and the total spin is free to change. The atoms at the slab's back are on weak springs, with friction and a mass of at least 16 daltons, so that they take up the shock as a deep solid would. Atoms over 6.3 Å to the side of the first contact have a weaker friction, which takes up what would have spread sideways, unless the projectile has touched them or they're off their sites. Spin-polarised states are tried as atoms come loose. They're also tried every 70 steps while a bond is broken. From 11 fs on, up to 32 more trials come every four steps while a recoil of B, C, N, O, S, Se, Mo or W that has been torn from its bonds has no moment, or has come back with a high spin (when a lower one is tried), and up to 20 of them every ten steps while a bond is broken and there's no spin. A torn recoil counts as loose. If a trial's state is lower, and the atom or group that gains the moment is loose, that gets the difference back as motion, having been pulled back by too high a state. Otherwise the difference is lost. Whatever comes clear of the slab is taken out of the cell, and its energy is corrected for the rest of its way by calculating it and the slab apart. The run ends 60 fs after the last atom had 1 eV or was on its way out, or at a limit of time or steps. It goes on for up to 510 fs after the hardest collision while a halogen, or a projectile heavier than He, is driven in and most of the energy is potential, since it may then rebound. If a bond has changed, an atom other than H is over 2 Å from its place, or the slab has gained or lost an atom, it's then relaxed with its back held, which is a sudden quench.", "surface": "The slab was cut from the bulk crystal, with 7 atomic layers and an H-capped back. The lowest 2 layers and their H are held. The alloy is one random arrangement, with each layer half Ge and every dimer Si–Ge, whereas Ge gathers at a real face. For this impact it was repeated sideways, to 2 times the area. The cell is Ge₅₆Si₅₆Cl₁₆H₃₂, over 245 Å², and 11.2 Å thick. Here only 64 atoms count as its back, and the rest are free.", "known_errors": "This is one trajectory, and no yield or mean. The first collision changes smoothly with the aim and the energy, but what leaves and what damage stays can change wholly with a shift of a few tenths of an Å, as a real surface's vibrations would bring. The surface is undamaged, where one under a plasma is soon disordered. The electrons stay in their ground state, so an ion's neutralisation energy and any heating of the electrons are left out. Along the part of its path that lies no more than 1 Å outside the slab, Lindhard and Scharff's formula puts the projectile's loss to them at 3.9 eV (15% of its energy), which is only a rough guide for so slow an atom. The usual cells' sizes and frictions were tested with the learned potential NEP89 and a ZBL repulsion, on 780 impacts of Ar at 25 to 75 eV on 13 surfaces, against cells of about 800 to 1,500 atoms, which for the amorphous ones were wider but no deeper. The projectile's fate was the same in 97%, and the energy that it kept differed by a mean 0.4% of the impact's. Where either cell lost an atom off its top, both lost as many in about 70%. The counts of broken bonds differed by 28% of their mean. This sort of impact hasn't been checked against measurements.", "depths": "Depths count down from the host's top, which is the highest atom of its own elements in the slab at rest, outside any loose molecule, and are negative above that. Bonds are judged by distance.", "first_atoms_near_the_line_of_flight_in_r²SCAN": [{"atom": "Cl", "depth_Å": -1.93, "off_the_line_by_Å": 0.64, "bonded_to": "1 Si", "its_shortest_bond_Å": 2.05, "Bader_charge_e": -0.73}, {"atom": "Si", "depth_Å": 0.0, "off_the_line_by_Å": 0.1, "bonded_to": "3 Ge and 1 Cl", "its_shortest_bond_Å": 2.05, "Bader_charge_e": 1.03}, {"atom": "Ge", "depth_Å": 1.22, "off_the_line_by_Å": 1.94, "bonded_to": "3 Ge and 1 Si", "its_shortest_bond_Å": 2.37, "Bader_charge_e": -0.12}, {"atom": "Ge", "depth_Å": 4.16, "off_the_line_by_Å": 1.29, "bonded_to": "1 Ge and 3 Si", "its_shortest_bond_Å": 2.37, "Bader_charge_e": -0.37}], "the_hardest_collision": {"about": "The step with the greatest force on the projectile, before anything had left. Its potential energy counts from the slab at rest and the projectile far away, and is a single point in each method on r²SCAN's structures. ", "fs": 3.9, "depth_Å": -2.34, "nearest_atom": "Cl", "distance_Å": 0.83, "r²SCAN_force_eV_per_Å": 56.4, "the_projectile's_kinetic_energy_eV": 15.77, "potential_energy_eV": {"r²SCAN": 9.19, "r²SCAN+rVV10": 9.15, "PBEsol": 8.97, "RPBE": 9.33}, "the_methods'_spread": "0.36 eV, which is 1% of the impact's energy"}, "starting_structure": {"about": "36 atoms at and beneath the first contact, relaxed in r²SCAN. All places are in Cartesian Å, with x and y from the aim, and z from the host's top. The line of flight crosses x = y = 0 at z = 0.00.", "cell": [[11.067, 11.067, 0.0], [-11.067, 11.067, 0.0], [0.0, 0.0, 25.2]], "r²SCAN_gap_on_these_k-points_eV": 1.31, "atoms": ["Cl -2.38 -3.22 2.04", "Cl 3.17 2.33 2.00", "Cl 3.14 -3.38 2.00", "Cl -2.38 2.25 1.97", "Cl 0.37 -0.53 1.93", "Cl -5.09 -0.44 1.90", "Cl 5.98 -0.44 1.90", "Cl 0.40 5.07 1.85", "Si -0.09 -0.03 0.00", "Ge -2.89 -2.74 -0.01", "Si -4.61 -0.97 -0.02", "Ge 3.69 -3.89 -0.04", "Ge 2.67 2.81 -0.06", "Ge -1.83 1.71 -0.06", "Si 0.90 4.54 -0.07", "Ge 4.64 -1.97 -1.21", "Ge -3.81 -4.65 -1.21", "Ge 1.72 0.90 -1.22", "Si -0.87 3.56 -1.25", "Ge -0.99 -1.84 -1.28", "Si -3.68 0.78 -1.30", "Si 4.52 3.70 -1.30", "Si 1.86 -4.77 -1.32", "Si -5.11 2.24 -2.51", "Ge -2.31 4.99 -2.53", "Ge 3.15 -0.58 -2.55", "Si 0.45 -3.30 -2.58", "Si -2.37 -0.53 -2.77", "Ge 0.41 2.25 -2.78", "Si -0.93 -4.67 -3.93", "Ge 4.58 0.85 -3.93", "Si 1.79 -1.94 -4.02", "Si 1.82 3.63 -4.08", "Si -3.71 -1.90 -4.08", "Ge -0.99 0.83 -4.16", "Si 0.47 -0.55 -5.45"]}, "run_times": ["r²SCAN relaxation in VASP (160 atoms): 1,441 s on 32 vCPUs (AMD EPYC).", "single points of a free atom or molecule in VASP, in several spin states (r²SCAN) (1 atoms): 30 s on 16 vCPUs (AMD EPYC).", "a leg of a r²SCAN trajectory in VASP, 9 runs (161 atoms): 7,329 to 12,141 s each on 32 vCPUs (AMD EPYC, Intel Xeon).", "single points in VASP (r²SCAN, r²SCAN+rVV10, PBEsol, RPBE), 2 runs (160 to 161 atoms): 435 to 664 s each on 32 vCPUs (AMD EPYC).", "single points of a free atom or molecule in VASP, in several spin states (r²SCAN, r²SCAN+rVV10, PBEsol, RPBE) (1 atoms): 65 s on 16 vCPUs (AMD EPYC).", "r²SCAN single point in VASP, with Bader's charges by critic2 (160 atoms): 455 s on 32 vCPUs (AMD EPYC)."]}